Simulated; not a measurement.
{"material": "amorphous Al₄₄Si₃₂Sc₂₄ oxide", "family": "silicate, aluminate and oxynitride glasses", "design": {"Al": 44, "Mg": 0, "Sr": 0, "La": 0, "Y": 0, "Sc": 24, "Ta": 0, "Ti": 0, "nitrogen": 0}, "nominal_atomic_percent": {"Al": 16.54, "Si": 12.03, "Sc": 9.02, "O": 62.41}, "method": "One small cell of this glass, which a learned potential quenched from the melt. r²SCAN in the DFT code relaxed the atoms without spin, in a cell whose volume the potential had set, and HSE06 was run on the result. A gap lies between a cell's highest filled and lowest empty levels at Γ, so tail and defect states count. The formation energy is from the elements' crystals and O₂ and N₂ molecules, with no correction. The quench is many orders of magnitude faster than any real melt's, and the glass has no hydrogen or pores, so a deposited film may be denser or lighter. This composition may crystallise or unmix when it is really melted.", "check_against_measurements": "None of these values has been checked against measurements.", "atoms_in_the_cell": {"Al": 13, "O": 48, "Sc": 7, "Si": 9}, "shows_crystalline_order": false, "formation_energy_ev_per_atom": -3.167, "r2scan_gap_ev": 4.371, "hse06_gap_ev": 5.666, "relaxation": {"converged": true, "steps": 8, "energy_change_ev": -0.108, "largest_force_left_ev_per_angstrom": 0.033}, "structure_from_the_learned_potential": {"cubic_cell_side_angstrom": 9.916, "positions_angstrom": {"Al": [[4.556, 5.587, 1.655], [7.567, 1.485, 6.601], [2.226, 9.719, 7.7], [1.998, 8.205, 0.743], [5.12, 9.51, 5.921], [3.896, 5.513, 5.849], [7.759, 8.982, 8.728], [9.761, 8.229, 3.011], [9.434, 9.684, 5.91], [3.225, 1.307, 4.004], [4.552, 2.548, 6.512], [7.665, 0.082, 1.727], [1.256, 1.015, 2.064]], "O": [[3.119, 0.728, 2.082], [1.145, 0.128, 6.412], [0.782, 9.189, 1.808], [0.158, 4.237, 5.726], [8.703, 1.122, 2.686], [2.704, 7.705, 2.462], [0.489, 2.652, 7.929], [1.0, 6.692, 0.343], [4.524, 5.159, 9.913], [4.006, 9.267, 7.45], [8.823, 7.671, 8.977], [7.84, 5.983, 1.477], [5.528, 4.668, 2.749], [1.478, 8.503, 8.781], [6.58, 8.578, 5.652], [4.531, 2.372, 3.324], [1.452, 1.579, 3.743], [2.464, 1.132, 8.76], [9.118, 4.299, 9.53], [9.631, 8.359, 4.765], [4.113, 9.666, 4.457], [3.707, 8.609, 0.251], [7.76, 2.772, 7.759], [0.552, 6.501, 3.141], [7.125, 2.567, 1.34], [0.7, 1.958, 0.6], [5.05, 0.863, 9.487], [7.273, 6.616, 3.993], [3.294, 5.324, 7.453], [5.271, 6.501, 5.775], [7.027, 2.927, 4.004], [8.073, 8.359, 2.338], [5.955, 0.171, 2.068], [9.236, 3.724, 2.601], [8.922, 1.414, 5.446], [4.867, 3.958, 5.338], [2.426, 3.713, 9.456], [2.93, 5.224, 2.303], [6.103, 8.474, 8.832], [3.074, 2.02, 5.713], [5.482, 7.177, 2.071], [0.498, 6.277, 7.476], [8.006, 6.162, 6.307], [4.62, 3.216, 8.083], [5.802, 1.261, 6.263], [2.538, 6.125, 4.811], [8.237, 9.837, 7.265], [8.069, 0.303, 0.038]], "Sc": [[9.064, 4.401, 7.532], [5.098, 1.792, 1.262], [9.587, 5.196, 1.308], [8.513, 2.348, 9.63], [4.342, 8.963, 2.471], [0.895, 2.296, 5.685], [0.038, 6.201, 5.451]], "Si": [[2.23, 6.326, 3.213], [0.413, 7.215, 8.777], [1.554, 2.382, 9.143], [8.076, 2.646, 2.749], [5.516, 3.545, 3.859], [6.784, 6.956, 5.53], [7.083, 6.968, 2.443], [3.738, 4.416, 8.72], [4.735, 9.272, 9.037]]}}, "structure_relaxed_by_dft": {"cubic_cell_side_angstrom": 9.916, "positions_angstrom": {"Al": [[4.543, 5.604, 1.657], [7.577, 1.467, 6.65], [2.223, 9.706, 7.679], [2.011, 8.168, 0.718], [5.107, 9.544, 5.909], [3.901, 5.548, 5.86], [7.764, 8.962, 8.745], [9.77, 8.234, 3.009], [9.436, 9.693, 5.907], [3.234, 1.347, 4.014], [4.556, 2.578, 6.522], [7.626, 0.04, 1.738], [1.31, 1.016, 2.023]], "O": [[3.161, 0.727, 2.046], [1.148, 0.142, 6.391], [0.791, 9.192, 1.794], [0.086, 4.247, 5.693], [8.614, 1.114, 2.704], [2.711, 7.7, 2.457], [0.627, 2.716, 7.838], [1.01, 6.662, 0.331], [4.542, 5.196, 9.909], [4.005, 9.265, 7.438], [8.834, 7.658, 9.013], [7.851, 5.936, 1.472], [5.515, 4.719, 2.779], [1.471, 8.482, 8.754], [6.567, 8.645, 5.548], [4.516, 2.404, 3.31], [1.472, 1.594, 3.705], [2.464, 1.108, 8.742], [9.204, 4.23, 9.584], [9.628, 8.37, 4.757], [4.085, 9.7, 4.458], [3.709, 8.563, 0.218], [7.82, 2.736, 7.832], [0.545, 6.499, 3.144], [7.042, 2.587, 1.358], [0.718, 1.937, 0.562], [5.054, 0.829, 9.49], [7.298, 6.582, 4.001], [3.296, 5.306, 7.456], [5.25, 6.571, 5.748], [7.001, 2.968, 4.016], [8.075, 8.323, 2.33], [5.921, 0.151, 2.077], [9.209, 3.668, 2.573], [8.932, 1.44, 5.485], [4.868, 3.987, 5.352], [2.498, 3.672, 9.485], [2.905, 5.22, 2.297], [6.103, 8.454, 8.784], [3.074, 2.057, 5.717], [5.505, 7.182, 2.074], [0.475, 6.227, 7.491], [7.978, 6.321, 6.348], [4.678, 3.24, 8.09], [5.805, 1.284, 6.288], [2.56, 6.125, 4.796], [8.243, 9.802, 7.266], [8.04, 0.296, 0.059]], "Sc": [[9.187, 4.324, 7.595], [5.033, 1.752, 1.249], [9.609, 5.162, 1.347], [8.448, 2.346, 9.724], [4.342, 8.95, 2.52], [0.897, 2.319, 5.654], [9.816, 6.214, 5.468]], "Si": [[2.226, 6.327, 3.22], [0.412, 7.198, 8.782], [1.59, 2.378, 9.122], [8.007, 2.639, 2.754], [5.488, 3.576, 3.866], [6.762, 7.024, 5.5], [7.097, 6.922, 2.437], [3.773, 4.419, 8.725], [4.733, 9.242, 9.02]]}}, "run_times": ["a learned potential's quench at 7 K/ps in LAMMPS, 4 melts to a run, 4 runs (399 atoms): 4,162 to 4,212 s each on 4 vCPUs (AMD EPYC).", "a learned potential's quench of 6 small cells in LAMMPS (80 atoms): 238 s on 4 vCPUs (AMD EPYC).", "r²SCAN relaxation, 6 runs (77 to 80 atoms): 22 to 66 s each on 16 vCPUs (AMD EPYC, Intel Xeon).", "r²SCAN single point, 6 runs (77 to 80 atoms): 7 to 12 s each on 16 vCPUs (AMD EPYC, Intel Xeon).", "HSE06 single point, 6 runs (77 to 80 atoms): 12 to 17 s each on 16 vCPUs (AMD EPYC)."]}